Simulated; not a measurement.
{"property": "segregation of a dopant, solute or vacancy to a planar fault", "host": "AlSb", "host_structure": "zinc-blende", "fault": "intrinsic stacking fault on (1 1 1)", "guest": "O on a site of Sb, at a charge of +1", "series": ["Guests on sites of Sb at the intrinsic stacking fault on (1 1 1) in zinc-blende AlSb"], "definition": "A segregation energy is that of the cell with the guest at a site, less that with it at the reference, 13.8 Å from the fault's middle. A negative one means that the fault binds the guest. The cell has a uniform background of opposite charge, and no free carriers. The record is for this charge alone, which needn't be the stable one. The fault is polar: in r²SCAN an electron's potential energy steps by +0.005 eV across it, as the height rises towards the cation face. So a positive guest lies 0.005 eV higher anywhere below the fault, until free carriers screen the step. Its energies are shifted to count from the crystal on the other side, with the repeated cell's own field taken out. Every method takes r²SCAN's step, so they agree more than they otherwise would. ", "method": "r²SCAN in VASP 6.6.1, with plane waves and PAW, in a fixed periodic cell of 192 sites, in which the faults lie 29 Å apart and the guest 15.1 Å from its images. The learned potential PET-MAD, which knows no charge, relaxed 20 starts, with the guest or its neighbours pushed off each site. r²SCAN relaxed every atom, from each ideal site and from a form off it, and from six pushes of the guest or a neighbour, shaken and without symmetry. It took the PAW files Sb_GW, Al and O, and our own optimiser moved the atoms. Any Bader charges are critic2's, on VASP's grid, and any moments are within the PAW spheres. The plane waves had a cutoff of 500 eV, with Gaussian smearing of 0.01 eV, and energies are taken to zero width. The k-mesh was 2×2×1, shifted off Γ. Each final structure was run with and without spin, unless it had closed shells and a gap of over 0.4 eV, and the lower state kept. HSE06 and PBEsol repeated the main sites as single points on r²SCAN's structures, at 500 and 500 eV. The structures were scaled by 0.998 for PBEsol, which brings the pure host to that functional's own volume. HSE06 began from r²SCAN's spin, at the one k-point (¼, ¼, ¼) and with a coarser grid for the orbitals, and its energies add r²SCAN's change from those to its own mesh and grid. There is no spin–orbit coupling, and no vibration or temperature. Neighbours are listed out to 3.26 Å, or to 1.22 times the nearest one's distance if that is more. The clean fault's and the perfect crystal's values are from smaller cells, with their own meshes and cutoffs. VASP's warning BRMIX is harmless where it comes from starting a charged cell with neutral atoms' densities.", "known_errors": "No segregation energy has been checked against a measurement. Wider or longer cells moved ten guests' energies by 0.003 eV (3%) on average, and at most by 0.019. A search with about three times the starts, and harder shakes, changed one of 32 cases drawn at random by over 0.01 eV: an interstitial H, by 0.08. None of those guests had a lone pair. Any checks and tests that are quoted were made in another program, our DFT code, on like cells. On 33 cases in semiconductors, the two programs' segregation energies differed on average by 0.005 eV (2%) in r²SCAN and 0.004 (2%) in HSE06, and at most by 0.04 of 1.5 eV.", "segregation_energy_on_the_site_nearest_the_fault's_middle_eV": {"r2SCAN": -0.029, "HSE06": -0.044, "PBEsol": -0.039}, "agreement": "The methods agree on the sign. They span 0.015, or 40% of their mean size.", "lowest_site_near_the_fault": {"height_ang": 3.14, "segregation_energy_eV": {"r2SCAN": -0.038, "HSE06": -0.054, "PBEsol": -0.049}}, "sites": [{"height_ang": -0.45, "segregation_energy_eV": {"r2SCAN": -0.029, "HSE06": -0.044, "PBEsol": -0.039}, "r2SCAN": {"without_the_guest": {"stacking": "hexagonal", "neighbours_ang": "3 Al at 2.679, 1 Al at 2.688"}, "neighbours_ang": "3 Al at 1.931", "move_off_the_site_ang": 0.75, "bader_charge_e": -1.7, "gap_on_a_mesh_that_misses_the_band_edges_eV": 0.88}}, {"height_ang": 3.14, "segregation_energy_eV": {"r2SCAN": -0.038, "HSE06": -0.054, "PBEsol": -0.049}, "r2SCAN": {"without_the_guest": {"stacking": "hexagonal", "neighbours_ang": "3 Al at 2.677, 1 Al at 2.688"}, "neighbours_ang": "1 Al at 1.926, 2 Al at 1.931", "move_off_the_site_ang": 0.75, "bader_charge_e": -1.7, "gap_on_a_mesh_that_misses_the_band_edges_eV": 0.94}}, {"height_ang": -4.03, "segregation_energy_eV": {"r2SCAN": 0.029}, "r2SCAN": {"without_the_guest": {"stacking": "cubic", "neighbours_ang": "4 Al at 2.678"}, "neighbours_ang": "3 Al at 1.935", "move_off_the_site_ang": 0.71, "bader_charge_e": -1.7, "gap_on_a_mesh_that_misses_the_band_edges_eV": 0.86}}, {"height_ang": -11.17, "segregation_energy_eV": {"r2SCAN": 0.007}, "r2SCAN": {"without_the_guest": {"stacking": "cubic", "neighbours_ang": "4 Al at 2.676"}, "neighbours_ang": "3 Al at 1.934", "move_off_the_site_ang": 0.71, "bader_charge_e": -1.7, "gap_on_a_mesh_that_misses_the_band_edges_eV": 0.86}}, {"height_ang": 13.84, "role": "the reference", "stands_at_eV": 0.0, "r2SCAN": {"without_the_guest": {"stacking": "cubic", "neighbours_ang": "4 Al at 2.676"}, "neighbours_ang": "3 Al at 1.933", "move_off_the_site_ang": 0.71, "bader_charge_e": -1.7, "gap_on_a_mesh_that_misses_the_band_edges_eV": 0.86}}], "clean_fault_r2SCAN": {"energy_mJ_per_m2": 29.4, "expansion_along_the_normal_ang": 0.032, "volume_for_each_site_ang3": 29.55}, "perfect_crystal_r2SCAN": {"space_group": "F-43m (216)", "unstrained_cell_to_which_the_indices_refer": {"a_ang": 6.181, "b_ang": 6.181, "c_ang": 6.181, "alpha": 90.0, "beta": 90.0, "gamma": 90.0}, "bulk_modulus_at_fixed_shape_and_sites_GPa": 56, "unstrained_gap_on_its_own_denser_mesh_eV": 1.49}, "structures_r2SCAN": {"about": "The atoms are those nearest the guest, in Å from it, with z along the fault's normal.", "cell_ang": [[13.112, -7.57, 0.0], [0.0, 15.14, 0.0], [0.0, 0.0, 28.58]], "at_a_height_of_-0.45_ang": ["O 0.000 0.000 0.000", "Al 0.357 0.206 -1.884", "Al 0.392 -1.705 0.821", "Al -1.280 1.192 0.821", "Sb -3.739 0.305 0.196", "Sb -1.605 -3.391 0.196", "Sb 0.554 -2.152 -3.224", "Sb -1.586 1.555 -3.224", "Al 3.334 1.924 1.350", "Sb -1.461 1.550 3.588", "Sb 0.613 -2.042 3.588", "Sb 2.664 -3.216 0.225", "Sb -1.453 3.915 0.225", "Sb 2.582 1.490 -3.084", "Al -3.807 -2.198 1.114", "Al -3.833 0.318 -2.477", "Al -1.640 -3.480 -2.478", "Al 0.618 0.356 4.730"], "at_the_reference": ["O 0.000 0.000 0.000", "Al -0.354 -0.203 -1.890", "Al -0.383 1.705 0.827", "Al 1.287 -1.183 0.827", "Sb 1.612 3.396 0.197", "Sb 3.748 -0.300 0.197", "Sb 1.644 0.950 -3.271", "Al -3.303 -1.907 1.337", "Sb -0.537 -2.685 -3.130", "Sb 1.473 -1.524 3.578", "Sb -2.594 0.878 -3.130", "Sb -0.584 2.039 3.579", "Sb 1.502 -3.904 0.227", "Sb -2.630 3.254 0.227", "Al 3.813 2.203 1.114", "Al 1.665 3.491 -2.467", "Al 3.856 -0.303 -2.468"]}, "run_times": ["r²SCAN relaxation of the perfect crystal, in VASP (2 atoms): 139 s on 16 vCPUs (AMD EPYC).", "r²SCAN relaxation of a fault, with single points of it and of the perfect crystal, in VASP, 2 runs (16 to 28 atoms): 606 to 911 s each on 32 vCPUs (AMD EPYC, Intel Xeon).", "a search of a guest's sites and forms on the learned potential PET-MAD (192 atoms): 87 s on 16 vCPUs (AMD EPYC).", "r²SCAN runs of the wide cell without a guest, in VASP, 2 runs (192 atoms): 1,784 to 4,555 s each on 32 vCPUs (AMD EPYC).", "r²SCAN relaxation and single point of a guest at one site, in VASP, 40 runs (192 atoms): 7,161 to 38,601 s each on 32 vCPUs (AMD EPYC, Intel Xeon).", "HSE06 single points on r²SCAN's structures, in VASP, 3 runs (192 atoms): 3,392 to 5,035 s each on 32 vCPUs (AMD EPYC, Intel Xeon).", "PBEsol search for the perfect crystal's volume, in VASP (2 atoms): 26 s on 16 vCPUs (AMD EPYC).", "PBEsol single points on r²SCAN's structures, in VASP, 3 runs (192 atoms): 574 to 935 s each on 32 vCPUs (AMD EPYC)."]}